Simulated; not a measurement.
{"material": "Pa-3 MgSe₂(100) on I4/mmm Ca₄P₂O(001)", "family": "junctions of semiconductors and insulators", "design": {"substrate": "Ca4P2O", "film": "MgSe2", "fit": 1}, "method": "One abrupt interface between two stoichiometric slabs in vacuum, at 0 K, with the film strained to the substrate. Indices are on the axes of each space group's standard setting. Each crystal was relaxed beforehand in r²SCAN+rVV10 in VASP. The learned potential PET-MAD ranked its faces and endings, and with D3 chose the arrangement, and but for magnetic metals and some other magnets set the film's thinning and inner displacements and each slab's far face, which DFT holds as they are. r²SCAN+rVV10 in our DFT code (PAW, 480 eV, dipole correction) relaxed up to 6 Å on each side of the interface, and the same atoms of each slab alone, for up to three pairs of endings. The values are those of the pair with the highest work of separation less the cost of its two cuts, which is the potential's less what the bare slabs gain in DFT. Band edges are those of the unstrained bulk crystals in HSE06, plus any spin–orbit shift from r²SCAN in VASP, lined up by the atoms' potentials in each slab's middle, and followed to the interface along any field there.", "check_against_measurements": {"summary": "The valence offsets were compared with published measurements on 103 pairs, whatever face was measured, and the conduction offsets on 40, many of them derived from measured gaps. They were 0.91 and 0.93 eV off (root mean square). Half of the valence offsets were within 0.38 eV, but 19 missed by over 1 eV, and the worst by 3.9 eV. Sorted afterwards, those with a face that is said to be made neutral by a partly filled plane, or with a warning of a field, did no better than predicting no change, and those with a gap of over 6 eV were about 1.2 eV off. The work and the dipole are unchecked. About a fifth of the library was added after this comparison: most of its magnets, ordered alloys and semimetals, every crystal of over 24 atoms, and those with Pr, Nd or a noble gas.", "properties": {"valence offset": {"bar": "missed, with a mean error in a change of 0.92 eV, against a bar of 0.35 and 1.76 for predicting no change", "least_change_taken_as_resolved": "0.95 eV"}, "conduction offset": {"bar": "missed, with a mean error in a change of 0.70 eV, against a bar of 0.35 and 1.42 for predicting no change", "least_change_taken_as_resolved": "0.95 eV"}}}, "known_limit": "Our DFT code often warns that a k-mesh, which is shifted off Γ, lacks the crystal's symmetry. For 107 bulk crystals with that warning, the HSE06 gaps were within 0.1 eV of VASP's. Its effect on the slabs is untested.", "warnings": ["Nothing tests how far the two crystals would react in time, or whether this interface could be grown. Other faces, endings or oxygen contents can give very different values."], "caution": "Some of these results are doubtful; see the notes after them.", "substrate": {"formula": "Ca4P2O", "space_group": "I4/mmm", "lattice_lengths_A": [4.483, 4.483, 15.008], "face": "(001)", "cells_in_the_ending": 1, "outer_planes_before_relaxing": "Ca, P at 0.6 Å, Ca₂O at 2.6 Å", "on_the_relaxed_bare_face": "each element's outermost atom lies at a depth of 0.0 Å for Ca, 0.4 Å for P and 2.5 Å for O", "hse06_gap_eV": 2.04, "r2scan_rvv10_gap_without_spin_orbit_coupling_eV": 1.58, "spin_orbit_coupling_included": false, "bare_ionisation_energy_eV": 3.95, "bare_electron_affinity_eV": 1.91}, "film": {"formula": "MgSe2", "space_group": "Pa-3", "lattice_lengths_A": [6.441, 6.441, 6.441], "face": "(100)", "cells_in_the_ending": 1, "outer_planes_before_relaxing": "Se₂, Mg₂ at 0.7 Å, Se₂ at 1.4 Å", "on_the_relaxed_bare_face": "each element's outermost atom lies at a depth of 0.0 Å for Se and 1.0 Å for Mg", "note": "The lattice lengths are the unstrained crystal's, and the bare levels the strained film's.", "hse06_gap_eV": 2.67, "r2scan_rvv10_gap_without_spin_orbit_coupling_eV": 2.09, "spin_orbit_coupling_included": true, "bare_ionisation_energy_eV": 5.94, "bare_electron_affinity_eV": 3.28}, "fit": "1 cell of MgSe₂(100) on 2 of Ca₄P₂O(001), with [001] along [1-10], in 40.2 Å² and 78 atoms; the film is strained by −1.6% and −1.6% in the plane and +1.2% along its normal", "values": {"valence_offset_eV": -0.91, "conduction_offset_eV": -0.28, "work_of_separation_J_per_m2": 0.98, "shortest_distance_across_A": 2.29, "interface_dipole_eV": 1.08, "alignment": "staggered (type II), with the lower conduction edge in MgSe₂ and the higher valence edge in Ca₄P₂O"}, "standard_errors": {}, "definitions": {"valence_offset_eV": "The film's valence edge less the substrate's.", "conduction_offset_eV": "The film's conduction edge less the substrate's.", "work_of_separation_J_per_m2": "The energy to part the interface into two relaxed slabs, with the film still strained.", "shortest_distance_across_A": "The shortest distance between an atom of the substrate and one of the film.", "interface_dipole_eV": "How far joining raises the film's levels against the substrate's, from where a common vacuum level puts them."}, "search": ["the learned potential PET-MAD, with D3's dispersion, relaxed 32 placings, and has a work of separation of 1.09 J/m² for this one", "Ca₄P₂O ends, before relaxing and in one cell of its face, in Ca, P at 0.6 Å, Ca₂O at 2.6 Å", "MgSe₂ ends, before relaxing and in one cell of its face, in Se₂, Mg₂ at 0.7 Å, Se₂ at 1.4 Å"], "other_endings": [], "bonding": "shortest distance across 2.29 Å (Se–P, the film's atom first); contacts within 1.17 times their covalent radii and 0.7 Å of both atoms' shortest: Se–P 2.5 per nm² at 2.29 Å, Se–Ca 10.0 per nm² at 2.90–3.03 Å", "structure": {"cell_A": [[4.483, 4.483, 0.0], [-4.483, 4.483, 0.0], [0.0, 0.0, 53.76]], "symbols": "Ca P Ca Ca O P Ca Ca P Ca Ca O P Ca Ca P Ca Ca O P Ca Ca P Ca Ca O P Ca Ca P Ca Ca O P Ca Ca P Ca Ca O P Ca Se Se Mg Mg Se Se Se Se Mg Mg Se Se Se Se Mg Mg Se Se Se Se Mg Mg Se Se Se Se Mg Mg Se Se Se Se Mg Mg Se Se", "substrate_atoms": 42, "positions_from_the_learned_potential_A": [[0.0, 0.01, 6.67], [2.24, 2.24, 7.12], [-2.24, 4.48, 9.18], [-0.0, 2.24, 9.19], [-0.0, 8.96, 9.14], [2.24, 2.24, 11.24], [-0.0, 8.97, 11.8], [2.24, 2.24, 14.11], [0.0, 0.0, 14.66], [0.0, 2.24, 16.71], [-2.24, 4.48, 16.71], [2.24, 2.24, 16.71], [0.0, 0.0, 18.75], [2.24, 2.24, 19.31], [-4.48, 4.48, 21.61], [2.24, 2.24, 22.17], [-2.22, 4.5, 24.18], [0.09, 2.25, 24.2], [-0.01, 8.96, 24.22], [-2.24, 6.67, 26.33], [0.04, 8.91, 26.77], [0.0, 4.49, 6.67], [2.24, 6.72, 7.12], [2.24, 4.48, 9.18], [-0.0, 6.72, 9.19], [-0.0, 4.48, 9.14], [2.24, 6.72, 11.24], [-0.0, 4.48, 11.8], [-2.24, 2.24, 14.11], [0.0, 4.48, 14.66], [0.0, 6.72, 16.71], [2.24, 4.48, 16.71], [2.24, 6.72, 16.71], [0.0, 4.48, 18.75], [2.24, 6.72, 19.31], [0.0, 4.48, 21.61], [2.24, 6.72, 22.17], [2.22, 4.5, 24.23], [-0.08, 6.69, 24.22], [0.01, 4.48, 23.95], [-2.22, 2.4, 26.03], [-0.18, 4.26, 27.36], [-1.18, 2.34, 47.09], [2.34, 3.3, 47.09], [-0.05, 0.13, 46.13], [0.12, 4.43, 46.13], [1.35, 6.79, 45.71], [-2.17, 5.84, 45.71], [0.02, 3.52, 43.68], [3.51, 4.51, 43.69], [-2.21, 6.72, 43.08], [-2.26, 2.28, 43.08], [0.02, 5.47, 42.34], [-3.51, 4.51, 42.34], [-1.27, 2.27, 40.48], [2.26, 3.23, 40.48], [0.02, 0.03, 39.78], [0.02, 4.51, 39.78], [1.3, 6.76, 39.08], [-2.23, 5.8, 39.08], [0.02, 3.55, 37.22], [3.54, 4.51, 37.22], [2.26, 2.27, 36.52], [-2.22, 2.27, 36.52], [0.02, 5.47, 35.82], [-3.51, 4.51, 35.82], [-1.25, 2.3, 33.97], [2.22, 3.26, 33.99], [-0.0, 0.04, 33.33], [0.01, 4.51, 33.17], [1.29, 6.77, 32.61], [-2.25, 5.82, 32.6], [0.01, 4.0, 30.35], [3.57, 4.42, 30.77], [1.95, 2.39, 30.2], [-1.97, 2.42, 30.33], [2.25, 5.75, 28.01], [-3.4, 4.53, 29.47]], "relaxed_positions_A": [[0.0, 0.01, 6.67], [2.24, 2.24, 7.12], [-2.24, 4.48, 9.18], [-0.0, 2.24, 9.19], [-0.0, 8.96, 9.14], [2.24, 2.24, 11.24], [0.0, 8.97, 11.8], [2.24, 2.24, 14.11], [0.0, 0.0, 14.66], [0.0, 2.24, 16.71], [-2.24, 4.48, 16.71], [2.24, 2.24, 16.71], [0.0, 0.0, 18.75], [2.24, 2.24, 19.31], [-4.48, 4.48, 21.61], [2.24, 2.24, 22.17], [-2.22, 4.51, 24.18], [0.07, 2.26, 24.19], [-0.01, 8.96, 24.2], [-2.23, 6.67, 26.35], [-0.01, 8.91, 26.74], [0.0, 4.49, 6.67], [2.24, 6.72, 7.12], [2.24, 4.48, 9.18], [-0.0, 6.72, 9.19], [-0.0, 4.48, 9.14], [2.24, 6.72, 11.24], [0.0, 4.48, 11.8], [-2.24, 2.24, 14.11], [0.0, 4.48, 14.66], [0.0, 6.72, 16.71], [2.24, 4.48, 16.71], [2.24, 6.72, 16.71], [0.0, 4.48, 18.75], [2.24, 6.72, 19.31], [0.0, 4.48, 21.61], [2.24, 6.72, 22.17], [2.22, 4.5, 24.19], [-0.06, 6.7, 24.2], [0.0, 4.48, 23.97], [-2.22, 2.38, 26.03], [-0.18, 4.24, 27.31], [-1.18, 2.33, 47.08], [2.34, 3.29, 47.08], [-0.05, 0.11, 46.12], [0.12, 4.42, 46.12], [1.35, 6.78, 45.7], [-2.17, 5.83, 45.7], [0.02, 3.51, 43.67], [3.51, 4.5, 43.68], [-2.21, 6.71, 43.07], [-2.26, 2.27, 43.07], [0.02, 5.46, 42.33], [-3.51, 4.5, 42.32], [-1.27, 2.26, 40.47], [2.26, 3.22, 40.47], [0.02, 0.02, 39.77], [0.02, 4.5, 39.77], [1.3, 6.75, 39.07], [-2.23, 5.79, 39.07], [0.02, 3.54, 37.21], [3.54, 4.5, 37.21], [2.26, 2.26, 36.51], [-2.22, 2.26, 36.51], [0.02, 5.46, 35.81], [-3.51, 4.5, 35.81], [-1.25, 2.3, 33.96], [2.21, 3.24, 33.96], [0.0, 0.04, 33.31], [0.01, 4.48, 33.1], [1.29, 6.76, 32.62], [-2.25, 5.83, 32.54], [0.01, 3.97, 30.32], [3.56, 4.4, 30.77], [1.98, 2.38, 30.07], [-1.98, 2.4, 30.31], [2.22, 5.73, 28.02], [-3.44, 4.51, 29.44]], "largest_force_eV_per_A": 0.066}, "notes_on_the_results": {"warnings": ["The joined cell has rearranged, moving an atom of Se in MgSe₂ by 2.5 Å, and another search could end elsewhere.", "The crystals have begun to react or mix, and the values include that. These atoms have lost at least half of their shortest bonds to their own crystal, and are bonded to the other: 1 Se of MgSe₂ (from Se to P)."]}, "run_times": ["structure search with the learned potential PET-MAD and D3 (78 atoms): 233 s on 16 vCPUs (AMD EPYC).", "r²SCAN+rVV10 potentials and edges of a bulk crystal in our DFT code, 2 runs (7 to 12 atoms): 5 to 12 s each on 16 vCPUs (AMD EPYC, Intel Xeon).", "HSE06 band edges of a bulk crystal in our DFT code, 2 runs (7 to 12 atoms): 6 to 14 s each on 16 vCPUs (AMD EPYC).", "r²SCAN+rVV10 relaxation of a slab in our DFT code, 3 runs (36 to 78 atoms): 32 to 375 s each on 16 vCPUs (Intel Xeon).", "r²SCAN+rVV10 single point of a slab in our DFT code, 3 runs (36 to 78 atoms): 51 to 109 s each on 16 vCPUs (Intel Xeon)."]}